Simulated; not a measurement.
{"series": "Wet etching by OH⁻, with 3 further water molecules: Si(OH)₃ bound to SiH₃ through a bridge", "what_changes": "the bridge", "about": "These values are gathered from the members' own records, and the series may have further members that aren't given here. A pair of members is compared in the methods that have both. The methods disagree on it if two put it in opposite orders, each by more than any stated margin, and it's otherwise too close to tell if one is within that margin. Signs are counted likewise. A percentage is null where the mean size is within the margin. Agreement between methods doesn't show that they're right.", "quantities": [{"quantity": "the free-energy barrier at 25 °C, in kJ/mol, as the largest rise from the separate reactants, their complex or an intermediate", "methods_and_checks": ["Each cluster is a free molecule, whose name gives the bond that breaks after a dash, or as atoms 1 and 2 of its SMILES, and one step's rate isn't a film's etch rate. The functionals' values are def2-TZVPD single points by PySCF 2.15.1, in SMD water unless another continuum is named, on B3LYP-D4's structures, which a learned potential proposed, and with B3LYP-D4's vibrations. Any CCSD(T) is Psi4 1.11's DLPNO, with MP2's correction to the basis limit and ωB97M-V's solvation. The separate reactants are the cluster alone, and the etchant with its waters, each at 1 mol/L but for water, which is pure. Every method's barrier is along the path whose top is the lowest found by ωB97M-V, though it may start from a minimum beside that path, and every method's highest free energy is on that same path, which needn't be the lowest by the other methods. These calculations missed their check against measurements. ωB97M-V's barriers are 13 kJ/mol (17%) off on average for molecules in water, and order 49 of 53 clearly different pairs rightly, but its differences are about as far off as the measured ones are large. Against films' etch rates it's 27 kJ/mol (30%) off for Si, Ge and their compounds, and 44 (54%) too low for metals' oxides. It orders only 24 of 35 clear pairs of films rightly, and wrongly makes nitride faster than silica in dilute HF, and Ge slower than Si in H₂O₂.", "Water's own path also runs in such a bath, so a barrier above water's doesn't mean that this etchant slows the step."], "members": [{"member": "Si(OH)₃–OSiH₃", "note": "Associative.", "ωB97M-V": 55.4, "PBE0-D3(BJ)": 64.0, "LC-ωPBE-D3(BJ)": 59.8, "ωB97M-V in C-PCM": 52.2}, {"member": "Si(OH)₃–NHSiH₃", "note": "Associative.", "ωB97M-V": 56.9, "PBE0-D3(BJ)": 59.8, "r²SCAN-D4": 52.4, "LC-ωPBE-D3(BJ)": 55.4, "CCSD(T)": 60.0, "ωB97M-V in C-PCM": 58.8}, {"member": "Si(OH)₃–N(SiH₃)₂", "note": "Associative.", "ωB97M-V": 68.6, "PBE0-D3(BJ)": 75.4, "r²SCAN-D4": 71.1, "LC-ωPBE-D3(BJ)": 78.5, "CCSD(T)": 69.8, "ωB97M-V in C-PCM": 65.9}, {"member": "Si(OH)₃–CH₂SiH₃", "note": "Associative.", "ωB97M-V": 96.5, "PBE0-D3(BJ)": 103.2, "r²SCAN-D4": 100.1, "LC-ωPBE-D3(BJ)": 110.6, "CCSD(T)": 97.1, "ωB97M-V in C-PCM": 88.7}]}, {"quantity": "the path's highest free energy above the separate reactants at 25 °C, in kJ/mol", "methods_and_checks": ["Each cluster is a free molecule, whose name gives the bond that breaks after a dash, or as atoms 1 and 2 of its SMILES, and one step's rate isn't a film's etch rate. The functionals' values are def2-TZVPD single points by PySCF 2.15.1, in SMD water unless another continuum is named, on B3LYP-D4's structures, which a learned potential proposed, and with B3LYP-D4's vibrations. Any CCSD(T) is Psi4 1.11's DLPNO, with MP2's correction to the basis limit and ωB97M-V's solvation. The separate reactants are the cluster alone, and the etchant with its waters, each at 1 mol/L but for water, which is pure. Every method's barrier is along the path whose top is the lowest found by ωB97M-V, though it may start from a minimum beside that path, and every method's highest free energy is on that same path, which needn't be the lowest by the other methods. These calculations missed their check against measurements. ωB97M-V's barriers are 13 kJ/mol (17%) off on average for molecules in water, and order 49 of 53 clearly different pairs rightly, but its differences are about as far off as the measured ones are large. Against films' etch rates it's 27 kJ/mol (30%) off for Si, Ge and their compounds, and 44 (54%) too low for metals' oxides. It orders only 24 of 35 clear pairs of films rightly, and wrongly makes nitride faster than silica in dilute HF, and Ge slower than Si in H₂O₂.", "Water's own path also runs in such a bath, so a barrier above water's doesn't mean that this etchant slows the step."], "members": [{"member": "Si(OH)₃–OSiH₃", "ωB97M-V": 37.4, "PBE0-D3(BJ)": 42.7, "LC-ωPBE-D3(BJ)": 46.1, "CCSD(T)": 41.6, "ωB97M-V in C-PCM": 31.7}, {"member": "Si(OH)₃–NHSiH₃", "ωB97M-V": 46.2, "PBE0-D3(BJ)": 45.8, "r²SCAN-D4": 35.6, "LC-ωPBE-D3(BJ)": 49.3, "CCSD(T)": 50.0, "ωB97M-V in C-PCM": 45.4}, {"member": "Si(OH)₃–N(SiH₃)₂", "ωB97M-V": 50.2, "PBE0-D3(BJ)": 53.8, "r²SCAN-D4": 46.2, "LC-ωPBE-D3(BJ)": 64.6, "CCSD(T)": 53.0, "ωB97M-V in C-PCM": 43.4}, {"member": "Si(OH)₃–CH₂SiH₃", "ωB97M-V": 89.8, "PBE0-D3(BJ)": 93.4, "r²SCAN-D4": 86.8, "LC-ωPBE-D3(BJ)": 108.9, "CCSD(T)": 90.8, "ωB97M-V in C-PCM": 80.0}]}]}